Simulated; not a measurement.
{"formula": "Rb2CuF4", "space_group": "Cmce", "property": "band gap", "method": {"name": "HSE06, without phonons or spin–orbit coupling", "program": "dft", "known_error": "In our tests on 44 magnetic insulators of 3d metals, HSE06 missed the measured gap, mostly an edge of absorption, by 0.7 eV on average, and was usually too wide."}, "notes": ["The least direct gap is taken within one spin.", "HSE06's band edges were sought on its k-mesh, at points where the ground state's bands lie at or near their edges, and where its own levels pointed to a narrower gap. So a place that symmetry doesn't fix is usually taken from those bands, and is only rough.", "Excitations within a partly filled d shell can absorb light far below this gap.", "Coordinates of k are in the reciprocal axes of the conventional cell.", "The remaining notes are on the crystal's structure and ground state.", "r²SCAN can choose the wrong magnetic order, or give one to a crystal that really has none."], "caution": "The crystal's structure or ground state is in some doubt; see the notes after the results.", "values": {"band_gap_eV": 4.91, "gap_type": "between opposite spins", "valence_top_at": "Γ", "conduction_bottom_at": "near k = (0, 0.57, 0)", "least_direct_gap_eV": 4.94, "least_direct_gap_at": "Γ", "sizes_of_the_largest_moments_within_atomic_spheres_μB": {"Cu": 0.81}}, "structure": {"cell": {"a": 13.289, "b": 5.993, "c": 5.993}, "sites": [["Rb", "8d", 0.3572, 0, 0], ["Cu", "4a", 0, 0, 0], ["F", "8d", 0.1456, 0, 0], ["F", "8f", 0, 0.2248, 0.2248]], "relaxed_in": "r²SCAN", "starting_structure": "a guess, made by putting other elements into another crystal's structure, and relaxing or resizing it with learned potentials"}, "ground_state": {"method": "r²SCAN", "program": "dft", "energy_above_hull_meV_per_atom": 0, "band_gap_eV": 1.68, "magnetic_order": "ferromagnetic", "kind_of_order_is_decided_in_this_method": false}, "notes_on_the_results": {"notes": ["The valence top is in the majority spin, and the conduction bottom in the other.", "The remaining notes are on the crystal's structure and ground state.", "Only estimates put some other structures of this formula higher, so one may still be lower. They rest on stored DFT results in the DFT code's r²SCAN+rVV10, shifted by a fit to the scale of the DFT code's r²SCAN. Only the shift depends on structures that a learned potential relaxed.", "The magnetic order is undecided, since the lowest states are too close to rank with confidence."]}, "run_times": {"this_property": ["HSE06 single point with band energies (14 atoms, 36 k-points, bands at 7 k-points, spin-polarised): 33 s on 16 vCPUs (AMD EPYC)."]}}